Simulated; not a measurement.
{"material": "I4/mcm TiSb₂(112) on R-3m RbSmS₂(10-14)", "family": "metals on semiconductors and insulators", "design": {"substrate": "RbSmS2", "film": "TiSb2", "fit": 1}, "method": "One abrupt interface between two stoichiometric slabs in vacuum, at 0 K, with the film strained to the substrate. Indices are on the axes of each space group's standard setting. Each crystal was relaxed beforehand in r²SCAN+rVV10 in VASP. The learned potential PET-MAD ranked its faces and endings, and with D3 chose the arrangement, and but for magnetic metals and some other magnets set the film's thinning and inner displacements and each slab's far face, which DFT holds as they are. r²SCAN+rVV10 in our DFT code (PAW, 480 eV, dipole correction) relaxed up to 6 Å on each side of the interface, and the same atoms of each slab alone, for up to three pairs of endings. The values are those of the pair with the highest work of separation less the cost of its two cuts, which is the potential's less what the bare slabs gain in DFT. Band edges are those of the unstrained bulk crystals in HSE06, plus any spin–orbit shift from r²SCAN in VASP, lined up by the atoms' potentials in each slab's middle, and followed to the interface along any field there.", "check_against_measurements": {"summary": "The barriers were compared with published measurements on 249 pairs, whatever face was measured and with a pair's two barriers related by its measured gap, and were 0.45 eV off for electrons and 0.53 for holes (root mean square), with the largest misses on wide gaps. Their differences between two substrates under one metal beat predicting none, though for electrons only narrowly without the gaps of over 5 eV, but those between two metals on one substrate didn't: they were 0.44 eV off against 0.38, though 70% of those measured at 0.2 eV or more had the right sign. The works were compared with those of 62 pairs, mostly from liquid drops on ceramics or glass and then raised by 28% (the median by which the solid metals' calculated surface energies exceed their liquids' measured surface tensions), and were 0.76 J/m² too high on average, most of all on nitrides, SiC and diamond, and their differences were worse than predicting none (1.04 against 0.54 J/m²). The dipole is unchecked. Where two metals' barriers were calculated to differ by 0.65 eV or more, the measured difference was typically a third of that, so a ranking of metals is the calculation's, and may not hold in real contacts. The 25 electron barriers that were calculated at 0.6 eV or less, with 1.5 eV or more for holes, were 0.5 eV too low on average. About a fifth of the library was added after this comparison: most of its magnets, ordered alloys and semimetals, every crystal of over 24 atoms, and those with Pr, Nd or a noble gas. Eleven electron barriers with those metals, seven of them Cr's, were then 0.77 eV off, or 0.43 without Cr on BN, which was 2.2 eV too low. Three more were stopped unfinished.", "properties": {"electron barrier": {"bar": "missed, with an error in a change of substrate of 0.63 eV, against a bar of 0.40 and 1.31 for predicting no change", "least_change_taken_as_resolved": "0.65 eV"}, "hole barrier": {"bar": "missed, with an error in a change of substrate of 0.80 eV, against a bar of 0.40 and 1.71 for predicting no change", "least_change_taken_as_resolved": "0.8 eV"}}, "failed": {"a barrier's change between two metals on one substrate": "an error of 0.44 eV, against a bar of 0.40 and 0.38 for predicting no change", "work of separation": "an error in a change of 1.04 J/m², against a bar of 0.45 and 0.54 for predicting no change"}}, "known_limit": "Against measurements of liquid metals on crystals with a gap, this method's works of separation did worse than predicting no change. They are those of ideal, clean faces, and can be many times the measured ones, above all on diamond, SiC and nitrides. Where our DFT code holds a lanthanide's 4f shell in the core, it uses pslibrary's PAW files with an added f projector. That projector was set by agreement with VASP, so a repeat in VASP isn't wholly independent.", "warnings": ["The 4f electrons of Sm are held in the core, as for a trivalent atom, by pslibrary's PAW files with an added f projector that was set by agreement with VASP.", "Nothing tests how far the two crystals would react in time, or whether this interface could be grown. Other faces, endings or oxygen contents can give very different values."], "substrate": {"formula": "RbSmS2", "space_group": "R-3m", "lattice_lengths_A": [4.138, 4.138, 22.897], "face": "(10-14)", "cells_in_the_ending": 1, "outer_planes_before_relaxing": "RbSmS, S at 0.4 Å", "on_the_relaxed_bare_face": "each element's outermost atom lies at a depth of 0.0 Å for Rb, 0.0 Å for S and 0.4 Å for Sm", "hse06_gap_eV": 3.09, "r2scan_rvv10_gap_without_spin_orbit_coupling_eV": 2.55, "spin_orbit_coupling_included": true, "bare_ionisation_energy_eV": 5.21, "bare_electron_affinity_eV": 2.12}, "film": {"formula": "TiSb2", "space_group": "I4/mcm", "lattice_lengths_A": [6.677, 6.677, 5.785], "face": "(112)", "cells_in_the_ending": 1, "outer_planes_before_relaxing": "TiSb, Sb at 0.7 Å, Sb at 1.7 Å, Ti₂Sb₂ at 2.5 Å (the cut goes through a plane of Ti₂Sb₂, and leaves it partly filled, with TiSb)", "on_the_relaxed_bare_face": "each element's outermost atom lies at a depth of 0.0 Å for Sb and 0.3 Å for Ti", "note": "The lattice lengths are the unstrained crystal's, and the bare levels the strained film's.", "bare_work_function_eV": 4.28}, "fit": "3 cells of TiSb₂(112) on 4 of RbSmS₂(10-14), with [1-10] along [20-2-1], in 149.1 Å² and 186 atoms; the film is strained by −0.4% and −4.6% in the plane and +2.6% along its normal", "values": {"electron_barrier_eV": 1.06, "hole_barrier_eV": 2.03, "work_of_separation_J_per_m2": 0.67, "shortest_distance_across_A": 2.41, "interface_dipole_eV": 1.1}, "standard_errors": {}, "definitions": {"electron_barrier_eV": "The substrate's conduction edge less the Fermi level.", "hole_barrier_eV": "The Fermi level less the substrate's valence edge.", "work_of_separation_J_per_m2": "The energy to part the interface into two relaxed slabs, with the film still strained.", "shortest_distance_across_A": "The shortest distance between an atom of the substrate and one of the film.", "interface_dipole_eV": "How far joining raises the film's levels against the substrate's, from where a common vacuum level puts them."}, "search": ["the learned potential PET-MAD, with D3's dispersion, relaxed 32 placings of 3 pairs of endings, and has a work of separation of 0.75 J/m² for this one", "RbSmS₂ ends, before relaxing and in one cell of its face, in RbSmS, S at 0.4 Å", "TiSb₂ ends, before relaxing and in one cell of its face, in TiSb, Sb at 0.7 Å, Sb at 1.7 Å, Ti₂Sb₂ at 2.5 Å (the cut goes through a plane of Ti₂Sb₂, and leaves it partly filled, with TiSb)", "the potential has no spin, and was given Y in place of Sm"], "other_endings": ["in the same DFT with TiSb₂ ending in Sb, Ti₂Sb₂ at 0.7 Å, Sb at 1.5 Å, Sb at 2.5 Å, which ranks 0.18 J/m² behind: electron barrier 1.18 eV, hole barrier 1.91 eV, dipole +1.20 eV and work of separation 0.52 J/m², with a bare work function of 4.50 eV for TiSb₂ and Ti–S nearest across (its joined cell's furthest atom, of S, moved 0.91 Å)", "in the same DFT with TiSb₂ ending in Sb, Sb at 1.0 Å, Ti₂Sb₂ at 1.7 Å, Sb at 2.5 Å, which ranks 0.32 J/m² behind: electron barrier 1.09 eV, hole barrier 2.00 eV, dipole +1.61 eV and work of separation 0.41 J/m², with a bare work function of 4.82 eV for TiSb₂ and Sb–S nearest across (its joined cell's furthest atom, of Sb, moved 0.57 Å)"], "bonding": "shortest distance across 2.41 Å (Ti–S, the film's atom first); contacts within 1.17 times their covalent radii and 0.7 Å of both atoms' shortest: Ti–S 2.0 per nm² at 2.41–2.56 Å, Sb–S 0.7 per nm² at 2.66 Å, Sb–Sm 3.4 per nm² at 3.33–3.83 Å, Sb–Rb 3.4 per nm² at 3.74–4.01 Å", "structure": {"cell_A": [[0.0, 9.005, 0.0], [-16.553, 0.0, 0.0], [0.0, 0.0, 44.8]], "symbols": "S Rb Sm S S Rb Sm S S Rb Sm S S Rb Sm S S Rb Sm S S Rb Sm S S Rb Sm S S Rb Sm S S Rb Sm S S Rb Sm S S Rb Sm S S Rb Sm S S Rb Sm S S Rb Sm S S Rb Sm S S Rb Sm S S Rb Sm S S Rb Sm S S Rb Sm S S Rb Sm S S Rb Sm S S Rb Sm S S Rb Sm S S Rb Sm S Ti Sb Sb Sb Ti Ti Sb Sb Sb Sb Ti Ti Sb Sb Sb Sb Ti Ti Sb Sb Sb Sb Ti Ti Sb Sb Sb Sb Ti Sb Ti Sb Sb Sb Ti Ti Sb Sb Sb Sb Ti Ti Sb Sb Sb Sb Ti Ti Sb Sb Sb Sb Ti Ti Sb Sb Sb Sb Ti Sb Ti Sb Sb Sb Ti Ti Sb Sb Sb Sb Ti Ti Sb Sb Sb Sb Ti Ti Sb Sb Sb Sb Ti Ti Sb Sb Sb Sb Ti Sb", "substrate_atoms": 96, "positions_from_the_learned_potential_A": [[-12.41, 2.27, 7.18], [-10.34, 8.54, 7.16], [-10.35, 3.98, 7.6], [-8.27, 5.89, 7.59], [-10.34, 4.09, 10.22], [-12.41, 1.41, 10.33], [-12.42, 5.98, 10.34], [-10.35, 7.82, 10.56], [-12.41, 5.89, 13.11], [-10.35, 3.3, 13.32], [-10.35, 7.8, 13.32], [-8.28, 0.71, 13.54], [-10.35, 7.79, 16.15], [-12.41, 5.2, 16.36], [-12.41, 0.7, 16.36], [-10.35, 2.61, 16.57], [-12.42, 0.66, 19.12], [-10.34, 7.06, 19.16], [-10.34, 2.48, 19.27], [-8.26, 4.37, 19.48], [-10.3, 2.44, 22.02], [-12.35, 0.03, 22.67], [-12.32, 4.23, 22.1], [-10.38, 6.19, 22.04], [-8.27, 2.27, 7.18], [-6.2, 8.54, 7.16], [-6.21, 3.98, 7.6], [-4.14, 5.89, 7.59], [-6.21, 4.09, 10.22], [-8.28, 1.41, 10.33], [-8.28, 5.98, 10.34], [-6.21, 7.82, 10.56], [-8.28, 5.89, 13.11], [-6.21, 3.3, 13.32], [-6.21, 7.8, 13.32], [-4.14, 0.71, 13.54], [-6.21, 7.79, 16.15], [-8.28, 5.2, 16.36], [-8.28, 0.7, 16.36], [-6.21, 2.61, 16.57], [-8.27, 0.66, 19.11], [-6.21, 7.13, 19.49], [-6.2, 2.51, 19.3], [-4.15, 4.46, 19.57], [-6.2, 2.53, 22.04], [-8.33, 0.03, 22.73], [-8.36, 4.3, 22.13], [-6.57, 6.25, 22.7], [-4.14, 2.27, 7.18], [-2.06, 8.54, 7.16], [-2.07, 3.98, 7.6], [-16.55, 5.89, 7.59], [-2.07, 4.09, 10.22], [-4.14, 1.41, 10.33], [-4.14, 5.98, 10.34], [-2.07, 7.82, 10.56], [-4.14, 5.89, 13.11], [-2.07, 3.3, 13.32], [-2.07, 7.8, 13.32], [-0.0, 0.71, 13.54], [-2.07, 7.79, 16.15], [-4.14, 5.2, 16.36], [-4.14, 0.7, 16.36], [-2.07, 2.61, 16.57], [-4.13, 0.71, 19.1], [-2.07, 7.15, 19.44], [-2.07, 2.53, 19.33], [-0.0, 4.43, 19.64], [-2.13, 2.54, 22.09], [-4.27, 0.27, 23.62], [-4.17, 4.31, 22.21], [-2.09, 6.21, 22.58], [-16.55, 2.27, 7.18], [-14.48, 8.54, 7.16], [-14.48, 3.98, 7.6], [-12.41, 5.89, 7.59], [-14.48, 4.09, 10.22], [-16.55, 1.41, 10.33], [-0.0, 5.98, 10.34], [-14.48, 7.82, 10.56], [-16.55, 5.89, 13.11], [-14.48, 3.3, 13.32], [-14.48, 7.8, 13.32], [-12.41, 0.71, 13.54], [-14.48, 7.79, 16.15], [-16.55, 5.2, 16.36], [-16.55, 0.7, 16.36], [-14.48, 2.61, 16.57], [-0.01, 0.69, 19.13], [-14.46, 7.08, 19.46], [-14.51, 2.51, 19.32], [-12.43, 4.34, 19.45], [-14.5, 2.52, 22.08], [-0.0, 0.17, 23.12], [-16.52, 4.31, 22.33], [-14.07, 6.19, 22.65], [-5.82, 6.01, 37.29], [-3.02, 6.02, 37.64], [-1.39, 8.42, 37.0], [-5.84, 3.66, 35.91], [-1.66, 1.35, 35.01], [-1.66, 6.07, 34.97], [-4.37, 0.65, 35.06], [-4.43, 6.85, 34.96], [-3.21, 3.68, 34.49], [-1.66, 8.23, 33.16], [-3.16, 5.89, 32.51], [-3.15, 1.51, 32.48], [-5.92, 5.1, 32.5], [-5.89, 2.3, 32.54], [-4.7, 8.21, 31.76], [-3.18, 3.7, 30.71], [-4.71, 1.39, 29.96], [-4.71, 6.01, 29.95], [-1.96, 0.61, 29.93], [-1.94, 6.82, 30.0], [-6.22, 3.67, 29.3], [-4.68, 8.21, 27.97], [-6.25, 5.83, 27.5], [-6.26, 1.55, 27.43], [-3.42, 4.99, 27.54], [-3.53, 2.21, 27.33], [-2.06, 8.2, 26.58], [-6.62, 3.43, 25.42], [-2.0, 5.94, 24.96], [-4.7, 5.74, 25.1], [-11.34, 6.01, 37.29], [-8.54, 6.02, 37.64], [-6.91, 8.42, 37.0], [-11.36, 3.66, 35.91], [-7.17, 1.35, 35.01], [-7.17, 6.07, 34.97], [-9.89, 0.65, 35.06], [-9.95, 6.85, 34.96], [-8.73, 3.68, 34.49], [-7.18, 8.23, 33.16], [-8.68, 5.89, 32.51], [-8.67, 1.51, 32.48], [-11.44, 5.1, 32.5], [-11.4, 2.3, 32.54], [-10.22, 8.21, 31.76], [-8.71, 3.7, 30.68], [-10.24, 1.39, 29.94], [-10.22, 6.03, 29.93], [-7.48, 0.6, 29.91], [-7.47, 6.81, 29.95], [-11.72, 3.7, 29.26], [-10.22, 8.23, 27.91], [-11.76, 5.85, 27.45], [-11.76, 1.58, 27.39], [-9.01, 5.09, 27.4], [-9.05, 2.29, 27.33], [-7.58, 8.24, 26.53], [-12.07, 3.57, 25.34], [-7.48, 5.95, 25.02], [-10.27, 5.91, 24.65], [-0.31, 6.01, 37.29], [-14.05, 6.02, 37.64], [-12.43, 8.42, 37.0], [-0.33, 3.66, 35.91], [-12.69, 1.35, 35.01], [-12.69, 6.07, 34.97], [-15.41, 0.65, 35.06], [-15.46, 6.85, 34.96], [-14.25, 3.68, 34.49], [-12.7, 8.23, 33.16], [-14.2, 5.89, 32.51], [-14.18, 1.51, 32.48], [-0.4, 5.1, 32.5], [-0.37, 2.3, 32.54], [-15.74, 8.21, 31.76], [-14.2, 3.7, 30.7], [-15.74, 1.4, 29.97], [-15.73, 6.02, 29.98], [-13.0, 0.62, 29.89], [-12.97, 6.82, 29.95], [-0.69, 3.67, 29.34], [-15.72, 8.23, 28.0], [-0.73, 5.82, 27.59], [-0.73, 1.56, 27.44], [-14.46, 5.03, 27.55], [-14.56, 2.25, 27.33], [-13.11, 8.24, 26.51], [-0.95, 3.49, 25.4], [-13.22, 5.99, 24.97], [-15.9, 6.04, 25.18]], "relaxed_positions_A": [[-12.41, 2.27, 7.18], [-10.34, 8.54, 7.16], [-10.35, 3.98, 7.6], [-8.27, 5.89, 7.59], [-10.34, 4.09, 10.22], [-12.41, 1.41, 10.33], [-12.42, 5.98, 10.34], [-10.35, 7.82, 10.56], [-12.41, 5.89, 13.11], [-10.35, 3.3, 13.32], [-10.35, 7.8, 13.32], [-8.28, 0.71, 13.54], [-10.35, 7.79, 16.15], [-12.41, 5.2, 16.36], [-12.41, 0.7, 16.36], [-10.35, 2.61, 16.57], [-12.42, 0.63, 19.19], [-10.34, 7.05, 19.21], [-10.32, 2.48, 19.33], [-8.26, 4.44, 19.54], [-10.28, 2.45, 22.13], [-12.33, 0.06, 22.75], [-12.31, 4.26, 22.15], [-10.4, 6.3, 22.15], [-8.27, 2.27, 7.18], [-6.2, 8.54, 7.16], [-6.21, 3.98, 7.6], [-4.14, 5.89, 7.59], [-6.21, 4.09, 10.22], [-8.28, 1.41, 10.33], [-8.28, 5.98, 10.34], [-6.21, 7.82, 10.56], [-8.28, 5.89, 13.11], [-6.21, 3.3, 13.32], [-6.21, 7.8, 13.32], [-4.14, 0.71, 13.54], [-6.21, 7.79, 16.15], [-8.28, 5.2, 16.36], [-8.28, 0.7, 16.36], [-6.21, 2.61, 16.57], [-8.26, 0.62, 19.18], [-6.2, 7.13, 19.51], [-6.19, 2.52, 19.36], [-4.15, 4.52, 19.63], [-6.19, 2.51, 22.11], [-8.32, 0.02, 22.77], [-8.32, 4.35, 22.25], [-6.49, 6.34, 22.78], [-4.14, 2.27, 7.18], [-2.06, 8.54, 7.16], [-2.07, 3.98, 7.6], [-16.55, 5.89, 7.59], [-2.07, 4.09, 10.22], [-4.14, 1.41, 10.33], [-4.14, 5.98, 10.34], [-2.07, 7.82, 10.56], [-4.14, 5.89, 13.11], [-2.07, 3.3, 13.32], [-2.07, 7.8, 13.32], [0.0, 0.71, 13.54], [-2.07, 7.79, 16.15], [-4.14, 5.2, 16.36], [-4.14, 0.7, 16.36], [-2.07, 2.61, 16.57], [-4.12, 0.66, 19.17], [-2.07, 7.13, 19.48], [-2.07, 2.54, 19.4], [0.01, 4.49, 19.67], [-2.13, 2.56, 22.19], [-4.24, 0.24, 23.57], [-4.17, 4.39, 22.34], [-2.04, 6.31, 22.67], [-16.55, 2.27, 7.18], [-14.48, 8.54, 7.16], [-14.48, 3.98, 7.6], [-12.41, 5.89, 7.59], [-14.48, 4.09, 10.22], [-16.55, 1.41, 10.33], [-0.0, 5.98, 10.34], [-14.48, 7.82, 10.56], [-16.55, 5.89, 13.11], [-14.48, 3.3, 13.32], [-14.48, 7.8, 13.32], [-12.41, 0.71, 13.54], [-14.48, 7.79, 16.15], [-16.55, 5.2, 16.36], [-16.55, 0.7, 16.36], [-14.48, 2.61, 16.57], [-0.02, 0.64, 19.2], [-14.47, 7.09, 19.48], [-14.51, 2.51, 19.38], [-12.42, 4.4, 19.46], [-14.49, 2.51, 22.17], [-0.01, 0.14, 23.1], [-16.51, 4.38, 22.44], [-14.07, 6.27, 22.73], [-5.92, 6.05, 37.36], [-3.11, 6.06, 37.72], [-1.49, 8.46, 37.07], [-5.94, 3.7, 35.99], [-1.75, 1.39, 35.09], [-1.75, 6.11, 35.04], [-4.46, 0.69, 35.14], [-4.52, 6.89, 35.03], [-3.31, 3.72, 34.57], [-1.76, 8.26, 33.23], [-3.26, 5.93, 32.59], [-3.24, 1.55, 32.55], [-6.01, 5.14, 32.57], [-5.98, 2.34, 32.62], [-4.79, 8.25, 31.84], [-3.23, 3.74, 30.8], [-4.73, 1.42, 30.06], [-4.75, 6.04, 30.06], [-1.98, 0.64, 30.04], [-1.98, 6.86, 30.09], [-6.26, 3.71, 29.38], [-4.7, 8.24, 28.07], [-6.24, 5.86, 27.6], [-6.23, 1.59, 27.53], [-3.42, 5.03, 27.68], [-3.52, 2.25, 27.45], [-2.08, 8.23, 26.67], [-6.55, 3.48, 25.54], [-1.99, 5.97, 25.06], [-4.68, 5.88, 25.27], [-11.43, 6.05, 37.36], [-8.63, 6.06, 37.72], [-7.0, 8.46, 37.07], [-11.45, 3.7, 35.99], [-7.27, 1.39, 35.09], [-7.27, 6.11, 35.04], [-9.98, 0.69, 35.14], [-10.04, 6.89, 35.03], [-8.82, 3.72, 34.57], [-7.27, 8.26, 33.23], [-8.77, 5.93, 32.59], [-8.76, 1.55, 32.55], [-11.53, 5.14, 32.57], [-11.5, 2.34, 32.62], [-10.31, 8.25, 31.84], [-8.75, 3.74, 30.78], [-10.25, 1.43, 30.02], [-10.25, 6.06, 30.03], [-7.5, 0.64, 30.03], [-7.51, 6.85, 30.04], [-11.75, 3.73, 29.33], [-10.22, 8.27, 27.99], [-11.75, 5.89, 27.54], [-11.73, 1.64, 27.45], [-9.0, 5.12, 27.52], [-9.04, 2.31, 27.41], [-7.57, 8.28, 26.61], [-12.08, 3.64, 25.46], [-7.45, 5.97, 25.13], [-10.21, 5.99, 24.78], [-0.4, 6.05, 37.36], [-14.14, 6.06, 37.72], [-12.52, 8.46, 37.07], [-0.42, 3.7, 35.99], [-12.78, 1.39, 35.09], [-12.78, 6.11, 35.04], [-15.5, 0.69, 35.14], [-15.56, 6.89, 35.03], [-14.34, 3.72, 34.57], [-12.79, 8.26, 33.23], [-14.29, 5.93, 32.59], [-14.28, 1.55, 32.55], [-0.49, 5.14, 32.57], [-0.46, 2.34, 32.62], [-15.83, 8.25, 31.84], [-14.24, 3.74, 30.77], [-15.77, 1.43, 30.05], [-15.76, 6.05, 30.08], [-13.02, 0.66, 30.01], [-13.0, 6.87, 30.04], [-0.72, 3.7, 29.4], [-15.72, 8.26, 28.08], [-0.72, 5.86, 27.7], [-0.71, 1.59, 27.51], [-14.47, 5.08, 27.65], [-14.55, 2.29, 27.43], [-13.09, 8.29, 26.6], [-0.95, 3.52, 25.53], [-13.25, 6.05, 25.02], [-15.9, 6.22, 25.34]], "largest_force_eV_per_A": 0.067}, "run_times": ["structure search with the learned potential PET-MAD and D3 (186 atoms): 412 s on 16 vCPUs (AMD EPYC).", "r²SCAN+rVV10 potentials and edges of a bulk crystal in our DFT code (4 atoms): 11 s on 16 vCPUs (AMD EPYC).", "HSE06 band edges of a bulk crystal in our DFT code (4 atoms): 29 s on 16 vCPUs (AMD EPYC).", "r²SCAN+rVV10 relaxation of a slab in our DFT code, 7 runs (90 to 186 atoms): 115 to 975 s each on 16 vCPUs (AMD EPYC, Intel Xeon).", "r²SCAN+rVV10 single point of a slab in our DFT code, 7 runs (90 to 186 atoms): 72 to 659 s each on 16 vCPUs (AMD EPYC, Intel Xeon)."]}